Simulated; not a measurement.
{"formula": "Li2PbZnO4", "space_group": "P2/m", "property": "effective masses", "method": {"name": "r²SCAN without spin–orbit coupling or phonons, as the bare bands' conductivity masses, averaged over each edge's carriers at 300 K", "program": "The DFT code and BoltzTraP2 26.3.1"}, "notes": ["A carrier's mass is the harmonic mean over directions.", "The distance to the next band is the least at one k-point, among the states within 0.1 eV of the edge.", "Spin–orbit coupling on its heavy atoms can change the masses markedly.", "The remaining notes are on the crystal's structure and ground state.", "The gap of an oxide of Zn, Cd, In or tetravalent Sn in r²SCAN is often half the real one."], "caution": "Some of these results are doubtful; see the notes after them.", "values": {"electron_mass_mₑ": 0.4, "electron_masses_by_direction_mₑ": {"along b": 0.38, "at 8° from a": 0.39, "at 8° from the normal to the ab plane": 0.43}, "electron_density_of_states_mass_mₑ": 0.39, "effective_density_of_conduction_states_at_300_K_per_cm3": 6e+18, "conduction_bottom_at": "Γ", "distance_to_the_next_conduction_band_eV": 3.98, "hole_mass_mₑ": 1.8, "hole_masses_by_direction_mₑ": {"along b": 1.1, "at 8° from [101]": 1.7, "at 9° from [10−1]": 7.6}, "hole_density_of_states_mass_mₑ": 4.2, "effective_density_of_valence_states_at_300_K_per_cm3": 2.2e+20, "valence_top_at": "Γ", "distance_to_the_next_valence_band_eV": 0.13}, "structure": {"cell": {"a": 5.346, "b": 3.178, "c": 5.249, "beta": 108.6}, "sites": [["Li", "1a", 0, 0, 0], ["Li", "1e", 0.5, 0.5, 0], ["Zn", "1f", 0, 0.5, 0.5], ["Pb", "1g", 0.5, 0, 0.5], ["O", "2m", 0.2409, 0, 0.7327], ["O", "2n", 0.2508, 0.5, 0.2513]], "relaxed_in": "r²SCAN", "starting_structure": "a guess, made by putting other elements into a structure that a learned potential had relaxed, and scaling its cell"}, "ground_state": {"method": "r²SCAN", "program": "dft", "energy_above_hull_meV_per_atom": 45, "magnetic_order": "none"}, "notes_on_the_results": {"notes": ["The gap of these bands, 1.53 eV, is well under HSE06's with spin–orbit coupling, 2.63, so their edges may be other states than the real ones, or have other shapes."], "on_the_method": {"known_error": "These bands' gap is far from HSE06's, which our tests don't cover, and a light band's mass can then be off by a factor of two or more."}}, "run_times": {"this_property": ["r²SCAN single point with band energies, 3 runs (8 atoms, 120 k-points): from 10 s (bands at 180 k-points) to 14 s (bands at 282 k-points) on 4 vCPUs (Intel Xeon), summing to 34 s.", "r²SCAN single point with band energies, 2 runs (8 atoms, 120 k-points, bands at 320 k-points): 6 to 9 s each on 16 vCPUs (Intel Xeon).", "BoltzTraP2, band interpolation and Boltzmann transport (8 atoms, 3 bands, 693 irreducible k-points): 14 s on 4 vCPUs (AMD EPYC).", "Together these used 7.2 vCPU-minutes."]}}